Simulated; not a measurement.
{"film": "amorphous InGaZnO₄ of low density (4.75 g/cm³)", "defect": "an added H₂ molecule", "series": "H₂ molecules in amorphous InGaZnO₄ of low density (4.75 g/cm³), from site to site", "method": "Plane-wave PAW DFT in our DFT code, at the one k-point (¼, ¼, ¼) and at the film's own fixed lattice. r²SCAN found the structures, with the middle of a smooth cutoff at 330 eV in the searches and then at 540 eV. HSE06, DD-PBE0 and HISS are single points at those structures, at 510 eV. DD-PBE0 has 1/ε∞ = 0.337 of exact exchange, by the film's calculated ε∞, and HISS is a double range-separated hybrid. An even number of electrons was relaxed without spin, and then tested for a lower magnetic state in r²SCAN, but in the hybrids only at saddles with a narrow gap. \"HSE06, relaxed\" is no single point, but has each structure converged again in HSE06. At each charge DFT relaxed starting structures about the site, and for a full shell that stayed there a learned potential proposed more. The lowest form at the site was taken, which needn't be the lowest in the cell. Where hops were searched, it then settled, step by step, into any lower minimum that it reaches with its electrons kept, either over less than 0.2 eV or, if that minimum is no hop away, by a way no higher than its lowest hop. Values are for the settled form unless they say otherwise. Only intact H₂ was searched, and a split pair may lie lower. Its turning is treated as a harmonic vibration, which is crude in a wide void. A hop moves an O or H by over 1.5 Å to another site, or changes what an H is bonded to. It keeps any trapped electrons at every minimum and saddle on its way, and in r²SCAN has a barrier back of at least 0.15 eV. Its barrier is r²SCAN's highest saddle over the start, with no zero-point energy or correction for images. Where it has several, those within 0.1 eV of that one were tested too, and some lower ones, as where its prefactor is large. Its rate adds the waiting time over any of them that lengthens the wait by a quarter or more in some method. An untested one may still be the slowest. A rate is along that one way, and counts no time in any minimum but the start. A hop's end may fall further. A single hop may be undone, so these aren't the activation energies of diffusion. Climbing-image nudged elastic bands (NEBs) ran towards the likeliest neighbouring minima. A saddle was sought at each hump, and any that converged was relaxed down both sides, until saddles, or NEBs with no hump, joined the two ends, or a few rounds had run. The lowest hops found are given, with each sort of end in turn. Rates are from harmonic transition-state theory with quantum modes and no thermal expansion, times Skodje and Truhlar's tunnelling factor for a parabolic barrier. A prefactor is one saddle's rate divided by exp(−barrier/kT), so it includes the zero-point energy, which the barrier leaves out. Every method's rate has r²SCAN's prefactor, in which any other mode within 15 cm⁻¹ of zero counts as 15. The modes are the whole cell's, at the lower cutoff. Structures and charges are r²SCAN's. In, Ga and Zn count as bonded to O within 2.65, 2.35 and 2.5 Å, and to H within 2.45, 2.2 and 2.25. A bond to O is broken or made if it passes that by 0.15 Å on both sides. Coordinates are in Å from the O, the vacant site, the H or the middle of two H.", "film's_making": "The film is modelled by 8 cubic, periodic and stoichiometric cells of 168 atoms, with no surface and no hydrogen of their own. A learned potential cooled each from a melt, at 10 K/ps from 1,900 to 700 K, in a swollen box that it then released, which left it less dense, with wider voids. r²SCAN relaxed the cells to zero pressure, though a cube keeps a shear stress of about 1 GPa, and aged them: it put a vacancy (neutral, and +2) or a proton at each O, or a hydride beside each metal atom, relaxed, undid that and relaxed again, and kept any form that was over 0.04 eV lower with no O–O or metal–metal bond. A wider search can still find lower ones. A sputtered or ALD film isn't made so, and its structure may differ.", "known_errors": "At 34 sites r²SCAN's search was repeated with twice the effort and another seed. Of their 50 lowest barriers, 37 stayed within 0.05 eV. The rest moved by a median of 24%, and three several-fold, mostly as the defect began in another form. At the full cutoff and with opposite finite differences, 12 hops' r²SCAN prefactors moved by 0.08 of a decade (root mean square; 20%), but the harmonic approximation itself wasn't tested. Converged again in cells eight times as large, in r²SCAN at the lower cutoff, 61 barriers moved by 0.10 eV (root mean square; 12% of their mean), and most where the defect rearranges the film widely. Nine more had saddles whose filled level lay over r²SCAN's conduction edge or within 0.3 eV of it, and at least four of those ionised. Even with their electrons kept at the defect, the nine fell by 25% on average (17% in HSE06 at those structures), and two by over 75%. At the same structures, 31 r²SCAN barriers differed in VASP by 0.05 eV (root mean square; 6%). Against the RPA at the same structures, 36 barriers of defects with H were on average 12% lower in r²SCAN, and 7 to 8% in HSE06 and DD-PBE0, while HISS's scattered by 12%. For 24 of bare vacancies, the root mean square difference was 5% in HSE06 and DD-PBE0, 10% in r²SCAN and 14% in HISS.", "lab_check": "We found no measured barrier or rate that is known to be this defect's, so these values are unchecked. Models of films' anneals and transistors' drift that were built on like calculations have missed their tests against measurements.", "cell": {"atoms": "In24 Ga24 Zn24 O96", "side_Å": 13.98, "film's_density_g/cm³": 4.75}, "site": "cell 8, site 75, an O that was chosen beside its cell's widest void", "charges": [{"charge": "0", "start": {"hydrogen_is": "one H on metal and a hydroxyl", "hydrogen": [{"nearest_O_Å": 0.994, "next_O_Å": 3.28, "between_those_O_Å": 3.23, "nearest_O's_metals": "Ga at 1.91 Å (4 O), Zn at 1.93 Å (3 O)", "other_H_Å": 1.537, "Bader_charge_e": 0.59}, {"nearest_O_Å": 2.527, "its_metals": "Zn at 1.58 Å (3 O)", "other_H_Å": 1.537, "Bader_charge_e": -0.44}]}, "search": "231 relaxations at neighbouring places, 133 NEBs and 141 saddles", "hops": [{"hop": "from one H on metal and a hydroxyl to H₂", "saddles_on_the_way": 1, "H_moves_Å": [1.34, 0.79], "film's_change": {"furthest_move": "O by 0.99 Å", "move_over_0.5_Å": "2 O and 2 Zn", "bonds_broken": "1 Zn–O", "bonds_made": "1 In–O and 1 Ga–O"}, "saddle": {"its_unstable_mode_moves_most": "H", "hydrogen": [{"nearest_O_Å": 1.406, "next_O_Å": 2.79, "between_those_O_Å": 3.12, "nearest_O's_metals": "Zn at 1.83 Å (3 O), Ga at 1.86 Å (4 O)", "its_metals": "Zn at 2.17 Å (3 O)", "other_H_Å": 0.892, "Bader_charge_e": 0.36}, {"nearest_O_Å": 2.296, "its_metals": "Zn at 1.75 Å (3 O)", "other_H_Å": 0.892, "Bader_charge_e": -0.33}], "atoms_within_3.5_Å_of_the_moving_H_xyz": "H 0.00 0.00 0.00; H 0.04 -0.60 0.66; O 0.03 0.99 -1.00; Zn -1.34 -1.66 0.41; O -2.02 -1.33 -1.39; Ga -1.53 1.92 -1.39; Zn 1.20 0.99 -2.42; Ga -1.24 -0.59 -2.85; O -2.89 -0.95 1.36; O -2.99 1.58 -0.38", "imaginary_wavenumber_cm⁻¹": 427}, "end": {"hydrogen_is": "H₂", "hydrogen": [{"nearest_O_Å": 2.221, "other_H_Å": 0.755, "Bader_charge_e": 0.06}, {"nearest_O_Å": 2.876, "its_metals": "Zn at 2.24 Å (3 O)", "other_H_Å": 0.755, "Bader_charge_e": -0.05}]}, "end_over_the_start_eV": {"r²SCAN": 0.27, "HSE06": 0.39, "DD-PBE0": 0.35, "HISS": 0.32, "HSE06, relaxed": 0.39}, "barrier_eV": {"r²SCAN": 0.43, "HSE06": 0.56, "DD-PBE0": 0.57, "HISS": 0.58, "HSE06, relaxed": 0.56}, "barrier's_range_across_methods": {"eV": 0.15, "percent_of_their_mean": 28}, "zero-point_change_eV": -0.1, "rates": {"100 °C": {"prefactor_THz": 100.0, "log10_of_the_rate_per_second": {"r²SCAN": 8.2, "HSE06": 6.5, "DD-PBE0": 6.2, "HISS": 6.1, "HSE06, relaxed": 6.4}, "range_in_decades": 2.1, "H's_rate_over_D's": 2.5}, "250 °C": {"prefactor_THz": 48.0, "log10_of_the_rate_per_second": {"r²SCAN": 9.5, "HSE06": 8.3, "DD-PBE0": 8.2, "HISS": 8.1, "HSE06, relaxed": 8.3}, "range_in_decades": 1.5, "H's_rate_over_D's": 2.0}, "400 °C": {"prefactor_THz": 33.0, "log10_of_the_rate_per_second": {"r²SCAN": 10.3, "HSE06": 9.3, "DD-PBE0": 9.2, "HISS": 9.2, "HSE06, relaxed": 9.3}, "range_in_decades": 1.1, "H's_rate_over_D's": 1.7}}}, {"hop": "H moves among the metals", "saddles_on_the_way": 1, "places_move,_whichever_atoms_take_them,_by_Å": {"the hydroxyl's O": 0.07, "the proton": 0.18, "the hydride": 2.86}, "film's_change": {"furthest_move": "O by 1.19 Å", "move_over_0.5_Å": "2 O and 2 Zn", "bonds_broken": "1 Zn–O", "bonds_made": "1 In–O"}, "saddle": {"its_unstable_mode_moves_most": "H", "hydrogen": [{"nearest_O_Å": 0.968, "next_O_Å": 3.3, "between_those_O_Å": 3.26, "nearest_O's_metals": "Zn at 1.92 Å (3 O), Ga at 1.95 Å (4 O)", "other_H_Å": 1.965, "Bader_charge_e": 0.58}, {"nearest_O_Å": 2.427, "its_metals": "Ga at 1.75 Å (4 O), Zn at 2.02 Å (3 O)", "other_H_Å": 1.965, "Bader_charge_e": -0.49}], "atoms_within_3.5_Å_of_the_moving_H_xyz": "H 0.00 0.00 0.00; Ga -0.92 0.22 -1.48; H 0.46 1.74 0.79; Zn -1.37 -0.80 1.24; O -2.31 -0.58 -0.44; O 0.50 2.54 0.25; O 0.65 0.74 -2.51; Zn 1.42 2.01 -1.35; O -1.69 1.98 -1.70; O -0.71 -2.47 1.87; Ga -1.30 3.07 -0.29", "imaginary_wavenumber_cm⁻¹": 138}, "end": {"hydrogen_is": "one H on metal and a hydroxyl", "hydrogen": [{"nearest_O_Å": 0.963, "next_O_Å": 3.37, "between_those_O_Å": 2.94, "nearest_O's_metals": "Zn at 1.93 Å (3 O), Ga at 1.94 Å (4 O)", "other_H_Å": 2.48, "Bader_charge_e": 0.59}, {"nearest_O_Å": 2.531, "its_metals": "Ga at 1.59 Å (4 O)", "other_H_Å": 2.48, "Bader_charge_e": -0.42}]}, "end_over_the_start_eV": {"r²SCAN": 0.62, "HSE06": 0.7, "DD-PBE0": 0.64, "HISS": 0.61, "HSE06, relaxed": 0.7}, "barrier_eV": {"r²SCAN": 0.79, "HSE06": 0.85, "DD-PBE0": 0.84, "HISS": 0.87, "HSE06, relaxed": 0.86}, "barrier's_range_across_methods": {"eV": 0.09, "percent_of_their_mean": 10}, "zero-point_change_eV": -0.02, "rates": {"100 °C": {"prefactor_THz": 12.0, "log10_of_the_rate_per_second": {"r²SCAN": 2.5, "HSE06": 1.5, "DD-PBE0": 1.8, "HISS": 1.3, "HSE06, relaxed": 1.5}, "range_in_decades": 1.1, "H's_rate_over_D's": 1.0}, "250 °C": {"prefactor_THz": 12.0, "log10_of_the_rate_per_second": {"r²SCAN": 5.5, "HSE06": 4.8, "DD-PBE0": 5.0, "HISS": 4.7, "HSE06, relaxed": 4.8}, "range_in_decades": 0.8, "H's_rate_over_D's": 1.0}, "400 °C": {"prefactor_THz": 12.0, "log10_of_the_rate_per_second": {"r²SCAN": 7.2, "HSE06": 6.7, "DD-PBE0": 6.8, "HISS": 6.6, "HSE06, relaxed": 6.7}, "range_in_decades": 0.6, "H's_rate_over_D's": 1.0}}}, {"hop": "H moves among the metals", "saddles_on_the_way": 1, "places_move,_whichever_atoms_take_them,_by_Å": {"the hydroxyl's O": 0.54, "the proton": 0.18, "the hydride": 3.7}, "film's_change": {"furthest_move": "Zn by 0.87 Å", "move_over_0.5_Å": "3 Zn and 2 O", "bonds_broken": "1 Zn–O", "bonds_made": "1 In–O"}, "saddle": {"its_unstable_mode_moves_most": "H", "hydrogen": [{"nearest_O_Å": 0.963, "next_O_Å": 3.11, "between_those_O_Å": 3.13, "nearest_O's_metals": "Ga at 1.91 Å (4 O), Zn at 2.00 Å (3 O)", "other_H_Å": 2.218, "Bader_charge_e": 0.58}, {"nearest_O_Å": 2.55, "its_metals": "Zn at 1.94 Å (3 O), Zn at 1.99 Å (3 O)", "other_H_Å": 2.218, "Bader_charge_e": -0.47}], "atoms_within_3.5_Å_of_the_moving_H_xyz": "H 0.00 0.00 0.00; Zn -1.55 -0.80 0.84; Zn 0.69 1.18 -1.44; H -0.38 2.12 0.52; O -0.37 2.50 -0.37; O -2.62 -0.55 -0.79; Ga -1.86 0.13 -2.28; O -0.18 0.34 -2.96; O -1.33 -2.61 1.46", "imaginary_wavenumber_cm⁻¹": 258}, "end": {"hydrogen_is": "one H on metal and a hydroxyl", "hydrogen": [{"nearest_O_Å": 0.962, "next_O_Å": 3.15, "between_those_O_Å": 3.0, "nearest_O's_metals": "Ga at 1.89 Å (4 O), Zn at 2.34 Å (3 O)", "other_H_Å": 2.961, "Bader_charge_e": 0.58}, {"nearest_O_Å": 3.058, "its_metals": "Zn at 1.52 Å (3 O)", "other_H_Å": 2.961, "Bader_charge_e": -0.36}]}, "end_over_the_start_eV": {"r²SCAN": -0.28, "HSE06": -0.22, "DD-PBE0": -0.27, "HISS": -0.29, "HSE06, relaxed": -0.22}, "barrier_eV": {"r²SCAN": 0.83, "HSE06": 0.9, "DD-PBE0": 0.97, "HISS": 1.07, "HSE06, relaxed": 0.9}, "barrier's_range_across_methods": {"eV": 0.24, "percent_of_their_mean": 26}, "zero-point_change_eV": -0.1, "rates": {"100 °C": {"prefactor_THz": 160.0, "log10_of_the_rate_per_second": {"r²SCAN": 3.0, "HSE06": 2.0, "DD-PBE0": 1.1, "HISS": -0.3, "HSE06, relaxed": 2.1}, "range_in_decades": 3.3, "H's_rate_over_D's": 1.5}, "250 °C": {"prefactor_THz": 97.0, "log10_of_the_rate_per_second": {"r²SCAN": 6.0, "HSE06": 5.3, "DD-PBE0": 4.6, "HISS": 3.6, "HSE06, relaxed": 5.3}, "range_in_decades": 2.3, "H's_rate_over_D's": 1.3}, "400 °C": {"prefactor_THz": 80.0, "log10_of_the_rate_per_second": {"r²SCAN": 7.7, "HSE06": 7.2, "DD-PBE0": 6.6, "HISS": 5.9, "HSE06, relaxed": 7.2}, "range_in_decades": 1.8, "H's_rate_over_D's": 1.2}}}]}], "note_on_the_runs": "A run of rough relaxations has up to four, with the time of all and the steps of the longest.", "run_times": ["rough r²SCAN relaxations of a search, in our DFT code, 54 runs (170 atoms): 80 to 1,039 s each on 8 vCPUs (AMD EPYC, Intel Xeon).", "rough r²SCAN bands, with their saddles and descents, in our DFT code, 133 runs (170 atoms): 79 to 4,140 s each on 8 vCPUs (AMD EPYC, Intel Xeon).", "rough r²SCAN relaxations of a search, in our DFT code, 9 runs (170 atoms): 191 to 1,125 s each on 4 vCPUs (AMD EPYC).", "r²SCAN saddle search and single point, in our DFT code, 3 runs (170 atoms): 260 to 301 s each on 8 vCPUs (AMD EPYC).", "single points in HSE06, DD-PBE0, HISS, with the search for lower states, in our DFT code, 6 runs (170 atoms): 46 to 61 s each on one H100.", "HSE06 saddle search and single point, in our DFT code, 3 runs (170 atoms): 45 to 54 s each on one H100.", "r²SCAN relaxation and single point, in our DFT code, 3 runs (170 atoms): 211 to 277 s each on 8 vCPUs (AMD EPYC).", "HSE06 relaxation and single point, in our DFT code, 3 runs (170 atoms): 30 to 32 s each on one H100.", "the whole cell's rough r²SCAN force constants, by finite differences, in our DFT code, 4 runs (170 atoms): 212 to 223 s each on one H100."]}